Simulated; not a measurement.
{"series": "Paramagnetic pairs with P on a site of Ge in SiGe, ordered as zinc blende (the real alloy is random), at the charge +1", "what_changes": "its partner (a small v is a vacancy)", "about": "These values are gathered from the members' own records, and the series may have further members that aren't given here. A pair of members is compared in the methods that have both. The methods disagree on it if two put it in opposite orders, each by more than any stated margin, and it's otherwise too close to tell if one is within that margin. Signs are counted likewise. A percentage is null where the mean size is within the margin. Agreement between methods doesn't show that they're right.", "quantities": [{"quantity": "the principal hyperfine coupling of ⁷³Ge, for the shell and along the axis where it's largest in HSE06, in MHz", "methods_and_checks": ["These are calculated by DFT in VASP, in HSE06, a dielectric-dependent PBE0, r²SCAN and PBEsol, all at HSE06's static structure, with no spin–orbit coupling. Even in the hybrids, a small isotropic part can be off by tens of per cent or more for that reason, as each record's tests on radicals show. Each cell has one k-point. For the same spin density a coupling goes as 1/S. Against measured couplings, HSE06's median error in size was 7% for nuclei other than transition-metal guests' own, which passed our check, and 39% for those, which missed it: d³ and d⁵ ions were too small, and the d⁷ and d⁸ ions of Co, Ni and Cu too large."], "members": [{"member": "P_Si, S = 1/2", "note": "In PBEsol this coupling differs between the one k-point and a mesh by 35% of the larger.", "HSE06": -11.0, "DD-PBE0": -11.0, "r²SCAN": -11.1, "PBEsol": -10.7}, {"member": "Sb_Si, S = 1/2", "note": "In PBEsol this coupling differs between the one k-point and a mesh by 23% of the larger.", "HSE06": -13.1, "DD-PBE0": -13.9, "r²SCAN": -13.3, "PBEsol": -14.7}], "agreement": {"margin": 1.0, "all methods": {"on_each_member's_sign": {"agree": 2, "disagree": 0}, "on_each_pair's_order": {"agree": 1, "disagree": 0}}, "DD-PBE0 against HSE06": {"on_each_member's_sign": {"agree": 2, "disagree": 0}, "on_each_pair's_order": {"agree": 1, "disagree": 0}, "mean_difference": -0.4, "mean_absolute_difference_as_percent_of_the_mean_size": 3.3, "mean_absolute_difference_in_changes_between_members_as_percent_of_their_mean_size": 38.1}, "r²SCAN against HSE06": {"on_each_member's_sign": {"agree": 2, "disagree": 0}, "on_each_pair's_order": {"agree": 1, "disagree": 0}, "mean_difference": -0.15, "mean_absolute_difference_as_percent_of_the_mean_size": 1.2, "mean_absolute_difference_in_changes_between_members_as_percent_of_their_mean_size": 4.8}, "PBEsol against HSE06": {"on_each_member's_sign": {"agree": 2, "disagree": 0}, "on_each_pair's_order": {"agree": 1, "disagree": 0}, "mean_difference": -0.65, "mean_absolute_difference_as_percent_of_the_mean_size": 7.9, "mean_absolute_difference_in_changes_between_members_as_percent_of_their_mean_size": 90.5}}}, {"quantity": "the principal hyperfine coupling of ²⁹Si, for the shell and along the axis where it's largest in HSE06, in MHz", "methods_and_checks": ["These are calculated by DFT in VASP, in HSE06, a dielectric-dependent PBE0, r²SCAN and PBEsol, all at HSE06's static structure, with no spin–orbit coupling. Even in the hybrids, a small isotropic part can be off by tens of per cent or more for that reason, as each record's tests on radicals show. Each cell has one k-point. For the same spin density a coupling goes as 1/S. Against measured couplings, HSE06's median error in size was 7% for nuclei other than transition-metal guests' own, which passed our check, and 39% for those, which missed it: d³ and d⁵ ions were too small, and the d⁷ and d⁸ ions of Co, Ni and Cu too large."], "members": [{"member": "P_Si, S = 1/2", "note": "In PBEsol this coupling differs between the one k-point and a mesh by 38% of the larger.", "HSE06": -24.0, "DD-PBE0": -24.0, "r²SCAN": -25.8, "PBEsol": -23.6}, {"member": "Sb_Si, S = 1/2", "note": "In PBEsol this coupling differs between the one k-point and a mesh by 17% of the larger.", "HSE06": -25.6, "DD-PBE0": -27.0, "r²SCAN": -27.4, "PBEsol": -28.2}], "agreement": {"margin": 1.0, "all methods": {"on_each_member's_sign": {"agree": 2, "disagree": 0}, "on_each_pair's_order": {"agree": 1, "disagree": 0}}, "DD-PBE0 against HSE06": {"on_each_member's_sign": {"agree": 2, "disagree": 0}, "on_each_pair's_order": {"agree": 1, "disagree": 0}, "mean_difference": -0.7, "mean_absolute_difference_as_percent_of_the_mean_size": 2.8, "mean_absolute_difference_in_changes_between_members_as_percent_of_their_mean_size": 87.5}, "r²SCAN against HSE06": {"on_each_member's_sign": {"agree": 2, "disagree": 0}, "on_each_pair's_order": {"agree": 1, "disagree": 0}, "mean_difference": -1.8, "mean_absolute_difference_as_percent_of_the_mean_size": 7.3, "mean_absolute_difference_in_changes_between_members_as_percent_of_their_mean_size": 0.0}, "PBEsol against HSE06": {"on_each_member's_sign": {"agree": 2, "disagree": 0}, "on_each_pair's_order": {"agree": 1, "disagree": 0}, "mean_difference": -1.1, "mean_absolute_difference_as_percent_of_the_mean_size": 6.0, "mean_absolute_difference_in_changes_between_members_as_percent_of_their_mean_size": 187.5}}}]}